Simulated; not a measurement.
{"property": "local vibrational modes of a defect", "host": "orthorhombic Si₂N₂O", "formula": "Si2N2O", "defect": "a vacancy of N paired with an interstitial H", "symbol": "v_N–H_i", "charge": "-2", "space_group_of_the_host": "Cmc2_1", "series": ["Local modes of an interstitial H paired with another defect, in orthorhombic Si₂N₂O", "Local modes of v_N–H_i in orthorhombic Si₂N₂O, by charge", "Local modes of v_N–H_i(-2) across hosts"], "method": "Every value is calculated by DFT, and not measured, in the plane-wave PAW program VASP 6.6.1, and is in the meta-GGA r²SCAN unless it's under another method's name. The cell has 80 sites, on the lattice of r²SCAN in our DFT code, with one mean-value k-point, a cutoff of 500 eV and the PAW files H_GW, N_GW_new, O_GW_new and Si. Its charge has a uniform background, and its forces no correction for that. Each run began with a rough one in PBEsol, from neutral atoms, whose mismatch in charge can set off a BRMIX warning there. The form and spin that it starts from were the lowest at this charge in HSE06, in a search of many sites, shapes and spins in our DFT code, on an earlier build, in which this charge is stable for some Fermi levels. That leaves out states whose carrier spreads into the host's bands. Such a search misses a lower form in about 4% of cases. r²SCAN relaxed that start, and moved the light atom (H#1) by ±0.02 Å along three axes. The other force constants began as the perfect supercell's in r²SCAN, with guessed springs for new bonds. Those that a local mode needs were then calculated, by further moves along it, until at least 95% of it lay along calculated moves. That analysis is by our own code. To compare methods, the screened hybrid HSE06 and the GGAs PBEsol and RPBE were each set to relax the defect in that cell, and to move it there along the highest of those modes, up to three (only the highest of a degenerate set), allowing for a small change in their shape. All keep that one lattice. Each method's own would change its values. A stretch's anharmonic levels solve Schrödinger's equation on r²SCAN's curve along that mode alone. That leaves out its coupling to bends, rotation and the neighbours' own motion, which matters most for H between two atoms or in a strong hydrogen bond. There is no dispersion term, spin–orbit coupling, temperature or zero-point expansion of the lattice.", "lab_check": "For modes of H, r²SCAN passed a check against 43 measured lines, mostly stretches, in Si, Ge, III–V and II–VI compounds and oxides. Taking the anharmonic fundamental where one is given, it was 3.3% off on average and 12% at worst, and its changes between defects in one host were 15% off, with the right sign in all 61 that were over 3%. Ten of those stretches have only a harmonic value, which was 5% too high on average. With the same anharmonic shifts, HSE06 was about 4% off (mostly too high), PBEsol 6% (mostly too low) and RPBE 3%. Over both H and heavier atoms, 45 isotope shifts were 4.6% off. Most of the measured lines were read in abstracts, reviews and tables, and no mode in a gap of the host's bands was among them.", "known_error": "In 95 defects in oxides, nitrides and other crystals with wide gaps, a cell of about twice this size changed local modes by 0.5% on average and 2.6% at most, but for one that relaxed otherwise. A 2×2×2 k-mesh changed those of about 120 defects by 0.2% on average and 3% at most. Harder PAW files at 950 eV changed 115 defects' modes by 0.5% on average and 7% at most. Moving every atom changed three defects' by at most 0.2%. A mode near a band's edge can count as local in one cell and not in another, and one can be missed if it's weakly localised, above all in a gap, or if it lies mostly on a displaced neighbour. Under 1,000 cm⁻¹ HSE06's values, which come from its forces, are now and then rough. ", "definitions": "A local mode here lies outside the perfect crystal's phonon bands (over 1% above their top, or in a gap and 2.5% clear of them), and has at least 30% of its kinetic energy on the light atoms and their neighbours. The defect's other atoms may have modes of their own, which are given apart, and only where they were calculated and lie over 2% above the bands. The point group is that of the atoms within about 3 Å of the defect, to 0.05 Å. Modes that it makes degenerate are given as one, at their mean, since the cell's shape and its k-points can split them, and can lower the point group too. Wavenumbers are harmonic unless they're called anharmonic, and are for each element's commonest isotope. Whether a mode shows in infrared absorption or Raman scattering isn't calculated. A light atom's force constants and own wavenumbers are with every other atom held, along its three principal axes, and aren't lines of a spectrum. Its quartiles are those of the wavenumbers among which its kinetic energy along that axis is shared once all atoms move. Inside the host's bands these are rough, since they rest mostly on the perfect crystal's force constants, and are no sharp lines. A small v is a vacancy.", "structure_in_r²SCAN": {"shape": "One H lies between the sites, with 1 Si at 1.57 Å. A 3-fold site of N is empty, 1.55 Å from the H. Of the host's other atoms, these have drawn together: Si–Si from 3.04 to 2.34 Å and Si–Si from 2.94 to 2.38 Å.", "point_group": "C1", "atoms_Å": {"H#1": "0.000 0.000 0.000", "Si#2": "-0.824 1.282 0.372"}, "largest_force_left_eV/Å": 0.006}, "electrons_in_r²SCAN": {"net_spin_μB": 0, "least_gap_within_one_spin_at_the_k_point_eV": 3.34, "energies_of_other_net_spins_above_it_unrelaxed_eV": {"2 μB": 2.83}}, "top_of_the_host's_phonon_bands_in_r²SCAN": "1209 cm⁻¹, from the force constants of a perfect cell of 160 sites. Those lack the long-range field of the longest longitudinal optical waves, which may lie higher, or in a gap. Without that field a gap among the optical bands can also close, and a mode in it then isn't listed.", "local_modes": [{"r²SCAN_wavenumber_cm⁻¹": 1794, "degeneracy": 1, "lies": "48% above the host's phonon bands", "motion": "It mainly stretches Si#2–H#1.", "shares_of_its_kinetic_energy": {"H#1": 0.97}, "moves_for_a_longest_of_1": {"H#1": "0.57 -0.76 -0.31"}, "changes_of_bonds_with_those_moves": {"H#1–Si#2": 1.02}, "isotopes_in_r²SCAN": [{"change": "D in place of H at H#1", "wavenumber_cm⁻¹": 1286, "shift_cm⁻¹": -507.2, "ratio_of_H's_to_D's": 1.394}], "anharmonic_in_r²SCAN": {"fundamental_cm⁻¹": 1741, "change_from_the_harmonic_%": -2.9, "first_overtone_cm⁻¹": 3433, "fundamental_with_D_cm⁻¹": 1259, "ratio_of_H's_to_D's": 1.383, "change_in_Si#2–H#1_in_Å_and_energy_in_eV": ["-0.351 1.270", "-0.175 0.236", "0.000 0.000", "0.175 0.142", "0.351 0.460", "0.526 0.858"], "notes": ["Of the terms that are left out, the neighbours' giving way to its mean pull would by itself lower it by roughly 2%."]}, "by_method_cm⁻¹": {"r²SCAN": 1794, "HSE06": 1790, "PBEsol": 1721, "RPBE": 1801}, "methods'_range_as_%_of_their_mean": 4.5}], "light_atoms_in_r²SCAN": [{"atom": "H#1", "neighbours_Å": {"Si#2": 1.568}, "principal_axes": [{"axis": "-0.57 0.76 0.31", "force_constant_eV/Å²": 11.6, "own_wavenumber_cm⁻¹": 1773, "quartiles_cm⁻¹": [1790, 1790, 1790]}, {"axis": "0.69 0.65 -0.32", "force_constant_eV/Å²": 3.92, "own_wavenumber_cm⁻¹": 1029, "quartiles_cm⁻¹": [1010, 1070, 1100]}, {"axis": "0.44 -0.03 0.90", "force_constant_eV/Å²": 3.08, "own_wavenumber_cm⁻¹": 912, "quartiles_cm⁻¹": [890, 920, 940]}], "harmonic_zero_point_energy_saved_by_D_meV": 66}], "bonds_by_method_Å": {"H#1–Si#2": {"r²SCAN": 1.568, "HSE06": 1.571, "PBEsol": 1.593, "RPBE": 1.57}}, "host_crystal": {"primitive_cell_Å": ["0.0000 0.0000 4.8559", "4.4423 2.7505 0.0000", "-4.4423 2.7505 0.0000"], "supercell_matrices": {"80 sites": [[0, 2, 0], [1, -1, -2], [-2, 1, 0]]}}, "run_times": ["r²SCAN relaxation, force constants and local modes, in VASP, in the small cell (80 atoms): 1,528 s on 16 vCPUs (AMD EPYC).", "HSE06 relaxation and displacements, in VASP, in the small cell (80 atoms): 1,548 s on 32 vCPUs (AMD EPYC).", "PBEsol relaxation and displacements, in VASP, in the small cell (80 atoms): 243 s on 16 vCPUs (AMD EPYC).", "RPBE relaxation and displacements, in VASP, in the small cell (80 atoms): 393 s on 16 vCPUs (AMD EPYC).", "r²SCAN single point at another spin, in VASP, in the small cell (80 atoms): 84 s on 16 vCPUs (Intel Xeon)."]}